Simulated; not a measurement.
{"formula": "Ag3CuSe2", "space_group": "I4_132", "property": "band gap", "method": {"name": "HSE06, without phonons or spin–orbit coupling, but for the values that name the coupling", "program": "dft", "known_error": "In our tests on 80 compounds of Cu or Ag, HSE06 missed the measured gap by 0.35 eV on average, and was usually too narrow."}, "notes": ["The change that spin–orbit coupling makes to the gap is from HSE06 made self-consistent with it."], "structure": {"cell": {"a": 9.941}, "sites": [["Ag", "24f", 0.3585, 0, 0.25], ["Cu", "8a", 0.125, 0.125, 0.125], ["Se", "16e", 0.2596, 0.2596, 0.2596]], "relaxed_in": "r²SCAN", "starting_structure": "a guess, made by putting other elements into another crystal's structure, and relaxing or resizing it with learned potentials"}, "values": {"band_gap_eV": 0.56, "gap_type": "direct", "valence_top_at": "Γ", "conduction_bottom_at": "Γ", "least_direct_gap_eV": 0.56, "band_gap_with_spin_orbit_eV": 0.56, "least_direct_gap_with_spin_orbit_eV": 0.56}, "ground_state": {"method": "r²SCAN", "program": "dft", "energy_above_hull_meV_per_atom": 5, "band_gap_eV": 0.17, "magnetic_order": "none"}, "run_times": {"this_property": ["HSE06 single point, 4 runs (24 atoms): from 17 s (2×2×2 k-mesh) to 80 s (32 k-points) on 16 vCPUs (AMD EPYC), summing to 3.0 min.", "HSE06 single point with band energies (24 atoms, 32 k-points, bands at 2 k-points): 80 s on 32 vCPUs (Intel Xeon).", "HSE06 single point with band energies (24 atoms, 2×2×2 k-mesh, bands at 2 k-points): 31 s on 16 vCPUs (AMD EPYC).", "r²SCAN+SOC single point with band energies (24 atoms, 3×3×3 k-mesh, with a search for the band edges over many further k-points): 37 s on 16 vCPUs (AMD EPYC).", "HSE06+SOC single point (24 atoms, 2×2×2 k-mesh): 70 s on 32 vCPUs (AMD EPYC).", "HSE06+SOC single point with band energies (24 atoms, 2×2×2 k-mesh, bands at 2 k-points): 1.9 min on 32 vCPUs (AMD EPYC).", "Together these used 3.4 vCPU-hours."]}}